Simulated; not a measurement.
{"subject": "Diffusion of Ru's own atoms along the (10-12)[1-210] symmetric tilt boundary of Ru (hcp)", "series": ["Solutes and the host's own atoms diffusing along the (10-12)[1-210] symmetric tilt boundary of Ru (hcp), in which the moving element changes", "Diffusion of the host's own atoms along grain boundaries of Ru (hcp), in which the boundary changes", "Diffusion of the host's own atoms along the (10-12)[1-210] symmetric tilt boundary of metals, in which the host changes"], "method": "Plane-wave PAW r²SCAN, at a cutoff of 450 eV, with no spin–orbit coupling, zero-point energy, tunnelling or entropy. The periodic cell has 128 sites and one defect, 8.3 Å from its images. Its size is fixed, as are the atoms at its second boundary, 12.7 Å away. The perfect crystal's cell has 96 sites, and meshes that are about as dense. A learned potential proposed the defect's forms and the hops between them, some of several atoms at once, within about 4.5 Å of the boundary. An optimiser of ours then relaxed on r²SCAN's forces the forms that might be lowest, and the forms and saddles of the lowest routes, aiming at 0.03 eV/Å, on 6 k-points and with a Gaussian smearing of 0.25 eV. Those runs had no spin. Each relaxed hop was traced from end to end, in steps that move no atom by more than about 1 Å, so a short one may have no points but its ends and its top. No frequencies were calculated. Each energy is a single point on 36 k-points, with a search for lower electronic states, extrapolated from a smearing of 0.15 eV. There the program solves a few k-points and interpolates to the rest, and the search's trials take a coarser mesh. The other methods are such single points on r²SCAN's deciding structures, on 36 k-points, scaled to their own volume of Ru: PBEsol (360 eV, lengths × 0.9954) and RPBE (360 eV, lengths × 1.0116). Lengths, charges and moments are r²SCAN's. A route is a chain of hops that carries the defect on without end, at least partly along the named direction, and its migration barrier is its highest point over that defect's lowest form. An activation energy adds the cost of forming that defect, with the host's atoms taken from or given to the perfect crystal.", "known_errors": "In random cases without a gap, a second search, twice as hard and on another potential, changed the easiest direction's value by 0.03 eV on average (2% of the mean value), and by over 0.1 eV in 4 of 32, and the other direction's by 0.02 eV on average (1% of the mean value), and by over 0.1 eV in 3 of 32. In tests, mostly of metals' grain boundaries, a new search in a cell of about twice the area changed the easiest direction's value by 0.15 eV on average (8% of the mean value), and by over 0.1 eV in 7 of 12, and the other direction's by 0.13 eV on average (6% of the mean value), and by over 0.1 eV in 3 of 11. One ordered boundary or interface at 0 K isn't a real one, which is more disordered and has many routes.", "lab_check": "This sort missed its lab check, of activation energies in metals. Differences between guests in one metal were off by 0.41 eV, or 148% of their measured size. Differences between metals' self-diffusion were off by 0.50 eV, or 54% of their measured size. Most guests' measurements are of the triple product, which includes segregation, and were compared with the route's top over the guest in the perfect crystal. The median of three of our higher-energy boundaries stood for a polycrystal. Each was taken in its easiest direction, though a real polycrystal needs the harder ones too.", "clean_boundary": {"method": "r²SCAN", "crystal": "hcp", "disorientation_deg": 84.59, "energy_J_m2": 0.97, "excess_volume_A": 0.09, "work_of_separation_J_m2": 5.69, "roomiest_hole_radius_A": 1.89, "roomiest_hole_radius_in_the_bulk_A": 1.89, "repeat_in_coincidence_cells": 1, "found_by": "A search of 2,447 trials on interatomic potentials, ranked by the learned PET-MAD, varied the grains' slide, the boundary's number of atoms and its repeat, at the crystal's composition. r²SCAN relaxed the lowest candidates, and this is the lowest of those that ended soundly, or the simplest that ties with it."}, "doubts": ["Some of these results are doubtful; see the notes after them."], "in_the_perfect_crystal": [{"defect": "the Ru vacancy", "searched": {"PET-MAD": {"starts": 5, "forms": 1, "paths": 2}, "r²SCAN": {"forms": 1, "paths": 1}}, "forms": [{"form": "A", "emptiest_Ru_site_before_it_was_emptied": {"neighbours_A": {"Ru": [2.64, 2.64, 2.64, 2.64, 2.64, 2.64, 2.7, 2.7, 2.7, 2.7, 2.7, 2.7]}, "next_atom_beyond_those_A": 3.78, "Voronoi_volume_A3": 13.5}, "nearest_atom_to_that_site_now_A": 2.61, "over_the_lowest_form_eV": {"r²SCAN": 0.0}}], "formation_energy_eV": {"r²SCAN": 2.89, "PBEsol": 3.11, "RPBE": 2.72}, "main_hops": [{"hop": 1, "between_forms": ["A", "A"], "atoms_that_move_A": [["Ru", 2.68]], "Ru_at_the_top": {"neighbours_A": {"Ru": [2.39, 2.44, 2.44, 2.55, 2.8, 2.81, 2.81, 2.81]}, "next_atom_beyond_those_A": 3.48, "Voronoi_volume_A3": 16.7, "Bader_charge_e": 0.09}, "top_over_its_two_ends_eV": {"r²SCAN": [2.38, 2.38]}, "top_over_the_lowest_form_eV": {"r²SCAN": 2.38}}], "lowest_route_in_any_direction": {"hops_in_a_repeat": 1, "repeat_A": 2.7, "highest_hop": 1, "migration_barrier_eV": {"r²SCAN": 2.38, "PBEsol": 2.45, "RPBE": 2.19}}}, {"defect": "the Ru interstitial", "searched": {"PET-MAD": {"starts": 44, "forms": 4, "paths": 375}, "r²SCAN": {"forms": 3, "paths": 1, "further_tops_looked_at": 5}}, "forms": [{"form": "A", "Ru_atom_farthest_off_a_site": {"neighbours_A": {"Ru": [2.11, 2.21, 2.33, 2.38, 2.56, 2.64, 2.7, 2.8]}, "next_atom_beyond_those_A": 3.2, "Voronoi_volume_A3": 12.1, "from_the_nearest_Ru_site_A": 1.08, "Bader_charge_e": -0.03}, "host_atoms_well_off_their_sites": 2, "over_the_lowest_form_eV": {"r²SCAN": 0.0}}, {"form": "C", "Ru_atom_farthest_off_a_site": {"neighbours_A": {"Ru": [2.13, 2.13, 2.13]}, "next_atom_beyond_those_A": 2.67, "Voronoi_volume_A3": 11.5, "from_the_nearest_Ru_site_A": 1.56, "Bader_charge_e": 0.01}, "host_atoms_well_off_their_sites": 1, "over_the_lowest_form_eV": {"r²SCAN": 0.62}}], "formation_energy_eV": {"r²SCAN": 8.69, "PBEsol": 9.16, "RPBE": 8.13}, "main_hops": [{"hop": 1, "between_forms": ["A", "A"], "atoms_that_move_A": [["Ru", 0.69]], "Ru_at_the_top": {"neighbours_A": {"Ru": [2.11, 2.21, 2.33, 2.38, 2.56, 2.64, 2.7, 2.8]}, "next_atom_beyond_those_A": 3.2, "Voronoi_volume_A3": 12.1, "Bader_charge_e": -0.03}, "top": "Its higher end, as no barrier was found between the two.", "top_over_its_two_ends_eV": {"r²SCAN": [0.0, 0.0]}, "top_over_the_lowest_form_eV": {"r²SCAN": 0.0}}], "lowest_route_in_any_direction": {"hops_in_a_repeat": 6, "repeat_A": 12.79, "highest_hop": 1, "migration_barrier_eV": {"r²SCAN": 0.0, "PBEsol": 0.0, "RPBE": 0.0}}}], "at_the_boundary": [{"defect": "the Ru vacancy", "searched": {"PET-MAD": {"starts": 30, "forms": 7, "paths": 23}, "r²SCAN": {"forms": 7, "paths": 4, "further_tops_looked_at": 1}}, "forms": [{"form": "A", "emptiest_Ru_site_before_it_was_emptied": {"height_A": 0.0, "neighbours_A": {"Ru": [2.53, 2.53, 2.53, 2.53, 2.59, 2.64, 2.64, 2.64, 2.64, 2.7, 2.7]}, "next_atom_beyond_those_A": 3.55, "Voronoi_volume_A3": 12.9}, "nearest_atom_to_that_site_now_A": 2.4, "over_the_lowest_form_eV": {"r²SCAN": 0.0}}, {"form": "B", "emptiest_Ru_site_before_it_was_emptied": {"height_A": 2.92, "neighbours_A": {"Ru": [2.6, 2.6, 2.63, 2.63, 2.63, 2.65, 2.65, 2.7, 2.7, 2.74, 2.74, 2.94]}, "next_atom_beyond_those_A": 3.77, "Voronoi_volume_A3": 13.6}, "nearest_atom_to_that_site_now_A": 2.27, "over_the_lowest_form_eV": {"r²SCAN": 0.51}}, {"form": "C", "emptiest_Ru_site_before_it_was_emptied": {"height_A": 1.95, "neighbours_A": {"Ru": [2.53, 2.53, 2.59, 2.6, 2.6, 2.67, 2.67, 2.7, 2.7, 2.81, 2.93, 2.93]}, "next_atom_beyond_those_A": 3.66, "Voronoi_volume_A3": 13.6}, "nearest_atom_to_that_site_now_A": 2.38, "over_the_lowest_form_eV": {"r²SCAN": 0.54}}, {"form": "D", "emptiest_Ru_site_before_it_was_emptied": {"height_A": 1.31, "neighbours_A": {"Ru": [2.62, 2.64, 2.64, 2.65, 2.65, 2.67, 2.67, 2.7, 2.7, 2.71, 2.71, 2.81]}, "next_atom_beyond_those_A": 3.66, "Voronoi_volume_A3": 13.6}, "nearest_atom_to_that_site_now_A": 2.5, "over_the_lowest_form_eV": {"r²SCAN": 0.8}}, {"form": "E", "emptiest_Ru_site_before_it_was_emptied": {"height_A": 2.92, "neighbours_A": {"Ru": [2.6, 2.6, 2.63, 2.63, 2.63, 2.65, 2.65, 2.7, 2.7, 2.74, 2.74, 2.94]}, "next_atom_beyond_those_A": 3.77, "Voronoi_volume_A3": 13.6}, "nearest_atom_to_that_site_now_A": 2.46, "over_the_lowest_form_eV": {"r²SCAN": 0.9}}, {"form": "F", "emptiest_Ru_site_before_it_was_emptied": {"height_A": 3.44, "neighbours_A": {"Ru": [2.63, 2.64, 2.64, 2.65, 2.67, 2.67, 2.7, 2.7, 2.71, 2.71, 2.72, 2.72]}, "next_atom_beyond_those_A": 3.55, "Voronoi_volume_A3": 13.6}, "nearest_atom_to_that_site_now_A": 2.56, "over_the_lowest_form_eV": {"r²SCAN": 0.95}}, {"form": "G", "emptiest_Ru_site_before_it_was_emptied": {"height_A": 0.0, "neighbours_A": {"Ru": [2.59, 2.67, 2.67, 2.67, 2.67, 2.7, 2.7, 2.93, 2.93, 2.93, 2.93, 2.94, 2.94]}, "next_atom_beyond_those_A": 3.74, "Voronoi_volume_A3": 14.8}, "nearest_atom_to_that_site_now_A": 2.49, "over_the_lowest_form_eV": {"r²SCAN": 1.01}}], "formation_energy_eV": {"r²SCAN": 1.6, "PBEsol": 1.74, "RPBE": 1.53}, "main_hops": [{"hop": 1, "between_forms": ["A", "C"], "atoms_that_move_A": [["Ru", 2.25]], "Ru_at_the_top": {"height_A": 0.92, "neighbours_A": {"Ru": [2.38, 2.43, 2.51, 2.54]}, "next_atom_beyond_those_A": 2.85, "Voronoi_volume_A3": 16.6, "Bader_charge_e": 0.05}, "top_over_its_two_ends_eV": {"r²SCAN": [2.05, 1.51]}, "top_over_the_lowest_form_eV": {"r²SCAN": 2.05}}, {"hop": 2, "between_forms": ["B", "C"], "atoms_that_move_A": [["Ru", 2.22]], "Ru_at_the_top": {"height_A": 2.17, "neighbours_A": {"Ru": [2.44, 2.45, 2.57, 2.62, 2.64, 2.84, 3.01]}, "next_atom_beyond_those_A": 3.1, "Voronoi_volume_A3": 16.9, "Bader_charge_e": 0.05}, "top_over_its_two_ends_eV": {"r²SCAN": [1.64, 1.61]}, "top_over_the_lowest_form_eV": {"r²SCAN": 2.15}}, {"hop": 3, "between_forms": ["A", "D"], "atoms_that_move_A": [["Ru", 2.46]], "Ru_at_the_top": {"height_A": 0.66, "neighbours_A": {"Ru": [2.4, 2.41, 2.48, 2.49]}, "next_atom_beyond_those_A": 2.78, "Voronoi_volume_A3": 16.1, "Bader_charge_e": 0.07}, "top_over_its_two_ends_eV": {"r²SCAN": [2.24, 1.45]}, "top_over_the_lowest_form_eV": {"r²SCAN": 2.24}}, {"hop": 4, "between_forms": ["B", "D"], "atoms_that_move_A": [["Ru", 2.33]], "Ru_at_the_top": {"height_A": 2.04, "neighbours_A": {"Ru": [2.44, 2.45, 2.55, 2.55, 2.57]}, "next_atom_beyond_those_A": 2.87, "Voronoi_volume_A3": 16.7, "Bader_charge_e": 0.05}, "top_over_its_two_ends_eV": {"r²SCAN": [2.02, 1.73]}, "top_over_the_lowest_form_eV": {"r²SCAN": 2.53}}], "lowest_route_along_[1-210]": {"hops_in_a_repeat": 2, "repeat_A": {"[1-210]": 2.7, "[10-1-1]": 0.0}, "highest_hop": 1, "migration_barrier_eV": {"r²SCAN": 2.05, "PBEsol": 2.11, "RPBE": 1.88}}, "lowest_route_along_[10-1-1]": {"hops_in_a_repeat": 4, "repeat_A": {"[1-210]": 5.41, "[10-1-1]": 6.33}, "highest_hop": 4, "migration_barrier_eV": {"r²SCAN": 2.53, "PBEsol": 2.63, "RPBE": 2.34}}}, {"defect": "the Ru interstitial", "searched": {"PET-MAD": {"starts": 88, "forms": 12, "paths": 149}, "r²SCAN": {"forms": 4, "paths": 3, "further_tops_looked_at": 8}}, "forms": [{"form": "A", "Ru_atom_farthest_off_a_site": {"height_A": 0.64, "neighbours_A": {"Ru": [2.26, 2.26, 2.31, 2.47]}, "next_atom_beyond_those_A": 2.72, "Voronoi_volume_A3": 13.1, "from_the_nearest_Ru_site_A": 1.51, "Bader_charge_e": 0.02}, "host_atoms_well_off_their_sites": 1, "over_the_lowest_form_eV": {"r²SCAN": 0.0}}, {"form": "B", "Ru_atom_farthest_off_a_site": {"height_A": 3.77, "neighbours_A": {"Ru": [2.27, 2.27, 2.32, 2.47, 2.65, 2.65, 2.72, 2.72]}, "next_atom_beyond_those_A": 2.89, "Voronoi_volume_A3": 12.8, "from_the_nearest_Ru_site_A": 1.39, "Bader_charge_e": 0.01}, "host_atoms_well_off_their_sites": 3, "over_the_lowest_form_eV": {"r²SCAN": 0.28}}, {"form": "C", "Ru_atom_farthest_off_a_site": {"height_A": 0.41, "neighbours_A": {"Ru": [2.27, 2.34, 2.43, 2.49, 2.63, 2.77, 2.81, 2.85, 2.85, 2.99]}, "next_atom_beyond_those_A": 3.5, "Voronoi_volume_A3": 13.8, "from_the_nearest_Ru_site_A": 1.26, "Bader_charge_e": -0.01}, "host_atoms_well_off_their_sites": 2, "over_the_lowest_form_eV": {"r²SCAN": 0.81}}, {"form": "D", "Ru_atom_farthest_off_a_site": {"height_A": 3.56, "neighbours_A": {"Ru": [2.27, 2.36, 2.44, 2.47, 2.6, 2.72, 2.75, 2.79, 2.91, 2.98]}, "next_atom_beyond_those_A": 3.51, "Voronoi_volume_A3": 13.7, "from_the_nearest_Ru_site_A": 1.19, "Bader_charge_e": -0.0}, "host_atoms_well_off_their_sites": 4, "over_the_lowest_form_eV": {"r²SCAN": 1.01}}], "formation_energy_eV": {"r²SCAN": 3.97, "PBEsol": 4.29, "RPBE": 3.72}, "main_hops": [{"hop": 1, "between_forms": ["A", "A"], "atoms_that_move_A": [["Ru", 0.88], ["Ru", 0.88]], "Ru_at_the_top": {"height_A": 0.67, "neighbours_A": {"Ru": [2.24, 2.31, 2.37, 2.41, 2.59, 2.74]}, "next_atom_beyond_those_A": 2.9, "Voronoi_volume_A3": 13.3, "Bader_charge_e": 0.01}, "top_over_its_two_ends_eV": {"r²SCAN": [0.15, 0.15]}, "top_over_the_lowest_form_eV": {"r²SCAN": 0.15}}, {"hop": 2, "between_forms": ["A", "B"], "atoms_that_move_A": [["Ru", 1.45], ["Ru", 1.33], ["Ru", 1.25], ["Ru", 1.16]], "Ru_at_the_top": {"height_A": 2.19, "neighbours_A": {"Ru": [2.28, 2.28, 2.29, 2.4, 2.61, 2.61, 2.75, 2.89, 2.9]}, "next_atom_beyond_those_A": 3.44, "Voronoi_volume_A3": 12.8, "Bader_charge_e": -0.01}, "top_over_its_two_ends_eV": {"r²SCAN": [1.04, 0.76]}, "top_over_the_lowest_form_eV": {"r²SCAN": 1.04}}, {"hop": 3, "between_forms": ["A", "B"], "atoms_that_move_A": [["Ru", 1.83], ["Ru", 1.81], ["Ru", 1.36], ["Ru", 1.23], ["Ru", 1.1]], "Ru_at_the_top": {"height_A": 2.04, "neighbours_A": {"Ru": [2.26, 2.28, 2.3, 2.52, 2.59, 2.64]}, "next_atom_beyond_those_A": 2.93, "Voronoi_volume_A3": 13.1, "Bader_charge_e": 0.02}, "top_over_its_two_ends_eV": {"r²SCAN": [1.32, 1.04]}, "top_over_the_lowest_form_eV": {"r²SCAN": 1.32}}], "lowest_route_along_[1-210]": {"hops_in_a_repeat": 2, "repeat_A": {"[1-210]": 5.41, "[10-1-1]": 0.0}, "highest_hop": 1, "migration_barrier_eV": {"r²SCAN": 0.15, "PBEsol": 0.15, "RPBE": 0.14}}, "lowest_route_along_[10-1-1]": {"hops_in_a_repeat": 2, "repeat_A": {"[1-210]": 5.41, "[10-1-1]": 6.33}, "highest_hop": 3, "migration_barrier_eV": {"r²SCAN": 1.32, "PBEsol": 1.34, "RPBE": 1.22}}}], "result": {"in the perfect crystal": {"carried_in_r²SCAN_by": "the Ru vacancy", "activation_energy_eV": {"r²SCAN": 5.27, "PBEsol": 5.57, "RPBE": 4.91}}, "along [1-210]": {"carried_in_r²SCAN_by": "the Ru vacancy", "activation_energy_eV": {"r²SCAN": 3.65, "PBEsol": 3.85, "RPBE": 3.4}}, "along [10-1-1]": {"carried_in_r²SCAN_by": "the Ru vacancy", "activation_energy_eV": {"r²SCAN": 4.13, "PBEsol": 4.38, "RPBE": 3.86}}, "easiest_direction_less_the_perfect_crystal_eV": {"r²SCAN": -1.62, "PBEsol": -1.72, "RPBE": -1.5}, "agreement": "The methods agree on the sign. In r²SCAN, PBEsol and RPBE the activation energy is lower along the boundary. They span 0.22 eV, or 13% of the largest.", "log10_rates": {"about": "The common logarithm of (kT/h) exp(−E/kT), per second, with that activation energy as E. The prefactor is assumed, and entropies and correlation are left out, so it may be off by a few powers of ten.", "at_100_C": {"easiest direction": {"r²SCAN": -36.4, "PBEsol": -39.1, "RPBE": -33.0, "spread": 6.1}, "perfect crystal": {"r²SCAN": -58.3, "PBEsol": -62.3, "RPBE": -53.4, "spread": 8.9}}, "at_400_C": {"easiest direction": {"r²SCAN": -14.2, "PBEsol": -15.7, "RPBE": -12.3, "spread": 3.4}, "perfect crystal": {"r²SCAN": -26.3, "PBEsol": -28.6, "RPBE": -23.6, "spread": 5.0}}}}, "structures": {"of": "the Ru vacancy, at the boundary, relaxed in r²SCAN", "cell_A": [[5.4082, 6.3328, 0.0], [-5.4082, 6.3328, 0.0], [0.0, 0.0, 25.3881]], "boundary_at_z_A": 12.69, "symbols": "Ru Ru Ru Ru Ru Ru Ru Ru Ru Ru Ru Ru Ru Ru Ru Ru Ru Ru Ru Ru Ru Ru Ru Ru Ru Ru Ru Ru Ru Ru Ru Ru Ru Ru Ru Ru Ru Ru Ru Ru Ru Ru Ru Ru Ru Ru Ru Ru Ru Ru Ru Ru Ru Ru Ru Ru Ru Ru Ru Ru Ru Ru Ru Ru Ru Ru Ru Ru Ru Ru Ru Ru Ru Ru Ru Ru Ru Ru Ru Ru Ru Ru Ru Ru Ru Ru Ru Ru Ru Ru Ru Ru Ru Ru Ru Ru Ru Ru Ru Ru Ru Ru Ru Ru Ru Ru Ru Ru Ru Ru Ru Ru Ru Ru Ru Ru Ru Ru Ru Ru Ru Ru Ru Ru Ru Ru Ru", "lowest_form_A": [[-2.7, 10.18, 0.0], [-2.7, 7.59, 0.0], [-1.35, 12.03, 1.31], [-1.35, 9.3, 1.95], [-1.35, 9.3, 23.44], [-1.35, 12.03, 24.08], [0.0, 3.85, 0.0], [0.0, 1.26, 0.0], [1.35, 5.7, 1.31], [1.35, 2.97, 1.95], [1.35, 2.97, 23.44], [1.35, 5.7, 24.08], [0.0, 10.18, 0.0], [0.0, 7.59, 0.0], [1.35, 12.03, 1.31], [1.35, 9.3, 1.95], [1.35, 9.3, 23.44], [1.35, 12.03, 24.08], [2.7, 10.18, 0.0], [2.7, 7.59, 0.0], [4.06, 12.03, 1.31], [4.06, 9.3, 1.95], [4.06, 9.3, 23.44], [4.06, 12.03, 24.08], [-2.7, 7.3, 2.93], [-2.7, 11.05, 3.46], [-1.35, 9.06, 4.55], [-1.35, 6.47, 5.04], [-2.7, 10.78, 6.12], [-2.7, 8.19, 6.65], [-1.34, 12.51, 7.7], [-1.35, 9.93, 8.23], [-2.7, 7.94, 9.31], [-2.7, 11.68, 9.82], [-1.42, 9.67, 10.85], [-1.37, 7.0, 11.4], [-2.7, 11.3, 12.69], [-1.37, 7.0, 13.99], [-1.42, 9.67, 14.53], [-2.7, 11.67, 15.57], [-2.7, 7.94, 16.08], [-1.35, 9.93, 17.16], [-1.35, 12.51, 17.68], [-2.7, 8.19, 18.74], [-2.7, 10.78, 19.27], [-1.35, 6.47, 20.34], [-1.35, 9.06, 20.84], [-2.7, 11.05, 21.93], [-2.7, 7.3, 22.45], [0.0, 0.97, 2.93], [0.0, 4.72, 3.46], [1.35, 2.73, 4.55], [1.35, 0.14, 5.04], [0.0, 4.46, 6.1], [0.0, 1.86, 6.64], [1.35, 6.18, 7.7], [1.35, 3.6, 8.23], [0.0, 1.59, 9.29], [0.0, 5.35, 9.83], [1.42, 3.34, 10.85], [1.37, 0.67, 11.4], [-0.03, 2.48, 12.69], [0.02, 5.08, 12.69], [1.37, 0.66, 13.99], [1.42, 3.34, 14.54], [0.0, 5.35, 15.56], [0.0, 1.6, 16.1], [1.35, 3.6, 17.16], [1.35, 6.18, 17.68], [0.0, 1.86, 18.74], [0.0, 4.46, 19.28], [1.35, 0.14, 20.34], [1.35, 2.73, 20.84], [0.0, 4.72, 21.93], [0.0, 0.97, 22.45], [0.0, 7.3, 2.93], [0.0, 11.05, 3.46], [1.35, 9.06, 4.54], [1.36, 6.48, 5.04], [-0.0, 10.79, 6.1], [0.0, 8.2, 6.64], [1.35, 12.52, 7.69], [1.35, 9.92, 8.18], [0.0, 7.93, 9.29], [0.0, 11.68, 9.83], [1.37, 9.7, 10.74], [1.37, 6.97, 11.39], [0.04, 8.82, 12.69], [-0.01, 11.41, 12.69], [1.37, 6.97, 14.0], [1.37, 9.7, 14.64], [0.0, 11.68, 15.56], [0.0, 7.93, 16.1], [1.35, 9.92, 17.21], [1.35, 12.52, 17.7], [0.0, 8.2, 18.74], [-0.0, 10.79, 19.28], [1.35, 6.47, 20.34], [1.35, 9.06, 20.85], [0.0, 11.05, 21.93], [0.0, 7.3, 22.45], [2.7, 7.3, 2.93], [2.7, 11.05, 3.46], [4.06, 9.06, 4.54], [4.06, 6.48, 5.04], [2.7, 10.8, 6.09], [2.71, 8.19, 6.64], [4.06, 12.52, 7.69], [4.06, 9.92, 8.18], [2.71, 7.93, 9.26], [2.71, 11.7, 9.8], [4.04, 9.7, 10.75], [4.05, 6.97, 11.39], [2.71, 8.82, 12.69], [2.71, 11.43, 12.69], [4.05, 6.97, 14.0], [4.04, 9.7, 14.64], [2.71, 11.7, 15.6], [2.71, 7.93, 16.13], [4.06, 9.92, 17.21], [4.06, 12.52, 17.7], [2.71, 8.19, 18.75], [2.7, 10.8, 19.3], [4.06, 6.47, 20.34], [4.06, 9.06, 20.85], [2.7, 11.05, 21.93], [2.7, 7.3, 22.45]], "top_of_the_easiest_route_A": [[-2.7, 10.18, 0.0], [-2.7, 7.59, 0.0], [-1.35, 12.03, 1.31], [-1.35, 9.3, 1.95], [-1.35, 9.3, 23.44], [-1.35, 12.03, 24.08], [0.0, 3.85, 0.0], [0.0, 1.26, 0.0], [1.35, 5.7, 1.31], [1.35, 2.97, 1.95], [1.35, 2.97, 23.44], [1.35, 5.7, 24.08], [0.0, 10.18, 0.0], [0.0, 7.59, 0.0], [1.35, 12.03, 1.31], [1.35, 9.3, 1.95], [1.35, 9.3, 23.44], [1.35, 12.03, 24.08], [2.7, 10.18, 0.0], [2.7, 7.59, 0.0], [4.06, 12.03, 1.31], [4.06, 9.3, 1.95], [4.06, 9.3, 23.44], [4.06, 12.03, 24.08], [-2.71, 7.3, 2.93], [-2.71, 11.05, 3.46], [-1.36, 9.06, 4.54], [-1.35, 6.47, 5.03], [-2.7, 10.79, 6.1], [-2.71, 8.2, 6.64], [-1.36, 12.49, 7.71], [-1.34, 9.94, 8.22], [-2.69, 7.96, 9.31], [-2.64, 11.59, 9.85], [-2.1, 9.28, 11.78], [-1.34, 6.89, 11.42], [-2.71, 11.48, 12.84], [-1.37, 7.01, 13.99], [-1.38, 9.67, 14.51], [-2.7, 11.67, 15.58], [-2.69, 7.94, 16.09], [-1.35, 9.94, 17.17], [-1.34, 12.52, 17.69], [-2.7, 8.2, 18.74], [-2.7, 10.79, 19.27], [-1.35, 6.47, 20.34], [-1.35, 9.06, 20.84], [-2.7, 11.06, 21.93], [-2.7, 7.3, 22.46], [-0.0, 0.97, 2.93], [-0.0, 4.72, 3.45], [1.35, 2.73, 4.54], [1.35, 0.14, 5.05], [-0.01, 4.46, 6.09], [-0.01, 1.86, 6.64], [1.34, 6.2, 7.72], [1.35, 3.59, 8.16], [-0.01, 1.58, 9.27], [-0.03, 5.37, 9.79], [1.22, 3.39, 10.71], [1.4, 0.71, 11.4], [-0.05, 2.48, 12.69], [0.02, 5.06, 12.74], [1.36, 0.66, 14.0], [1.43, 3.32, 14.54], [0.01, 5.35, 15.56], [0.02, 1.6, 16.12], [1.36, 3.6, 17.16], [1.35, 6.18, 17.69], [0.01, 1.87, 18.76], [0.01, 4.46, 19.29], [1.36, 0.14, 20.35], [1.36, 2.73, 20.84], [0.0, 4.72, 21.93], [0.0, 0.97, 22.46], [0.0, 7.3, 2.93], [-0.0, 11.05, 3.46], [1.35, 9.06, 4.54], [1.35, 6.47, 5.05], [-0.01, 10.79, 6.1], [-0.0, 8.19, 6.64], [1.35, 12.52, 7.72], [1.34, 9.92, 8.17], [-0.0, 7.94, 9.28], [-0.02, 11.67, 9.82], [1.37, 9.72, 10.73], [1.38, 6.94, 11.4], [0.12, 8.81, 12.64], [-0.0, 11.41, 12.71], [1.35, 7.03, 14.02], [1.38, 9.69, 14.63], [0.01, 11.68, 15.57], [-0.01, 7.94, 16.11], [1.36, 9.93, 17.21], [1.36, 12.52, 17.7], [0.0, 8.2, 18.75], [0.0, 10.8, 19.29], [1.36, 6.48, 20.35], [1.35, 9.07, 20.85], [0.0, 11.06, 21.93], [0.0, 7.3, 22.46], [2.7, 7.3, 2.93], [2.7, 11.05, 3.45], [4.05, 9.06, 4.55], [4.06, 6.48, 5.04], [2.7, 10.79, 6.09], [2.7, 8.18, 6.64], [4.05, 12.52, 7.68], [4.05, 9.91, 8.17], [2.71, 7.89, 9.26], [2.72, 11.71, 9.79], [4.0, 9.7, 10.74], [4.05, 6.93, 11.4], [2.76, 8.82, 12.69], [2.71, 11.42, 12.72], [4.06, 7.0, 14.02], [4.05, 9.7, 14.65], [2.71, 11.7, 15.6], [2.71, 7.93, 16.15], [4.06, 9.93, 17.21], [4.07, 12.52, 17.7], [2.71, 8.19, 18.75], [2.71, 10.8, 19.3], [4.06, 6.48, 20.35], [4.06, 9.06, 20.85], [2.71, 11.05, 21.93], [2.71, 7.3, 22.46]]}, "notes_on_the_results": {"doubts": ["For the Ru interstitial, at the boundary: its highest hop along [10-1-1] moves 5 atoms at once, by 7.3 Å in all, in a cell only 8.3 Å wide, so its barrier may depend on that width."]}, "run_times": ["search for forms and paths on the learned potential PET-MAD, 2 runs (127 to 129 atoms): 348 to 1,196 s each on 16 vCPUs (Intel Xeon).", "r²SCAN relaxations of forms, paths and saddles in the DFT code, 24 runs (95 to 129 atoms): 87 to 5,926 s each on 8 vCPUs (AMD EPYC).", "search for forms and paths on the learned potential PET-MAD, 12 runs (95 to 129 atoms): 3 to 2,826 s each on 8 vCPUs (AMD EPYC, Intel Xeon).", "r²SCAN single point, with a search for lower electronic states, in the DFT code, 9 runs (127 to 128 atoms): 576 to 1,305 s each on 16 vCPUs (AMD EPYC, Intel Xeon).", "r²SCAN single point, with a search for lower electronic states, in the DFT code, 8 runs (127 to 129 atoms): 38 to 53 s each on one H200.", "PBEsol stresses of the perfect crystal, for its lattice, in the DFT code (2 atoms): 13 s on 16 vCPUs (AMD EPYC).", "PBEsol single point, with a search for lower electronic states, in the DFT code, 5 runs (127 to 129 atoms): 18 to 26 s each on one H200.", "RPBE stresses of the perfect crystal, for its lattice, in the DFT code (2 atoms): 13 s on 16 vCPUs (AMD EPYC).", "RPBE single point, with a search for lower electronic states, in the DFT code, 5 runs (127 to 129 atoms): 20 to 21 s each on one H200.", "RPBE single point, with a search for lower electronic states, in the DFT code (127 atoms): 24 s on one H100.", "r²SCAN single point, with a search for lower electronic states, in the DFT code, 2 runs (129 atoms): 45 to 51 s each on one H100.", "PBEsol single point, with a search for lower electronic states, in the DFT code (129 atoms): 21 s on one H100.", "PBEsol single point, with a search for lower electronic states, in the DFT code (128 atoms): 284 s on 16 vCPUs (AMD EPYC).", "RPBE single point, with a search for lower electronic states, in the DFT code (128 atoms): 331 s on 16 vCPUs (AMD EPYC).", "r²SCAN single point, with a search for lower electronic states, in the DFT code, 6 runs (95 to 97 atoms): 548 to 732 s each on 8 vCPUs (AMD EPYC).", "PBEsol single point, with a search for lower electronic states, in the DFT code, 4 runs (95 to 97 atoms): 238 to 396 s each on 8 vCPUs (AMD EPYC).", "RPBE single point, with a search for lower electronic states, in the DFT code, 4 runs (95 to 97 atoms): 251 to 418 s each on 8 vCPUs (AMD EPYC)."]}